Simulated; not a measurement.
{"material": "amorphous Si₁₈Ge₉S₇₃", "family": "chalcogenide glasses", "design": {"Ge": 9, "As": 0, "Sb": 0, "Si": 18, "Ga": 0, "chalcogens": {"S": 100}}, "nominal_atomic_percent": {"Si": 18, "Ge": 9, "S": 73.0}, "method": "One small cell of this glass, which a learned potential quenched from the melt. r²SCAN-D3 in the DFT code relaxed the atoms without spin, in a cell whose volume the potential had set, and HSE06 was run on the result. A gap lies between a cell's highest filled and lowest empty levels at Γ. The gap without tail states leaves about four orbitals per hundred atoms out of each band. The formation energy is from the elements' crystals, with no correction. The quench is many orders of magnitude faster than any real melt's, and the glass has no hydrogen or pores, so a deposited film may be denser or lighter. This composition may crystallise or unmix when it is really melted. In tests r²SCAN-D3 lowered the potential's resting cells by 20 to 75 meV/atom, so the potential's structures are approximate.", "check_against_measurements": "None of these values has been checked against measurements.", "atoms_in_the_cell": {"Ge": 7, "S": 57, "Si": 14}, "shows_crystalline_order": false, "formation_energy_ev_per_atom": -0.426, "r2scan_gap_ev": 2.017, "r2scan_gap_without_tail_states_ev": 2.834, "hse06_gap_ev": 2.837, "hse06_gap_without_tail_states_ev": 3.614, "relaxation": {"converged": true, "steps": 15, "energy_change_ev": -1.203, "largest_force_left_ev_per_angstrom": 0.024}, "structure_from_the_learned_potential": {"cubic_cell_side_angstrom": 13.505, "positions_angstrom": {"Ge": [[3.371, 2.437, 11.932], [5.269, 9.286, 8.731], [4.729, 8.381, 5.555], [8.337, 0.698, 7.893], [11.143, 10.8, 9.201], [11.95, 13.101, 3.204], [6.248, 12.56, 9.285]], "S": [[2.641, 2.644, 9.827], [11.493, 9.3, 1.921], [8.267, 2.679, 6.827], [10.768, 4.049, 2.855], [9.441, 10.046, 7.946], [5.41, 1.393, 1.799], [7.637, 6.069, 7.412], [7.745, 0.555, 10.038], [11.202, 13.055, 9.255], [12.334, 1.316, 4.575], [12.932, 10.074, 11.835], [8.339, 12.684, 1.269], [8.049, 0.827, 4.023], [11.918, 3.851, 7.064], [3.129, 10.998, 6.857], [10.609, 5.455, 6.878], [10.437, 0.008, 7.402], [2.458, 5.532, 11.681], [1.143, 8.893, 1.362], [1.291, 5.552, 8.377], [0.371, 3.426, 2.184], [12.339, 9.867, 6.333], [12.442, 6.19, 0.477], [12.949, 3.959, 10.56], [5.464, 8.043, 3.46], [10.434, 11.743, 4.094], [5.604, 2.607, 11.877], [4.149, 13.24, 9.763], [4.156, 6.393, 6.447], [11.513, 0.846, 1.417], [2.327, 4.024, 13.105], [13.124, 6.607, 3.633], [7.438, 10.698, 4.099], [0.302, 11.867, 3.003], [13.075, 11.628, 13.205], [3.541, 10.67, 12.379], [6.592, 9.551, 0.638], [6.749, 12.801, 7.124], [8.762, 3.876, 10.053], [5.514, 4.009, 8.656], [5.155, 7.266, 9.681], [8.219, 2.64, 0.815], [2.847, 9.604, 5.384], [13.013, 9.977, 8.285], [10.44, 9.129, 6.387], [6.547, 10.507, 10.104], [5.957, 12.726, 12.739], [2.639, 0.484, 12.736], [5.52, 4.842, 1.053], [11.332, 6.483, 8.553], [10.96, 9.999, 11.295], [6.317, 9.317, 6.77], [4.478, 11.377, 2.258], [8.512, 5.817, 10.778], [8.192, 5.624, 12.756], [6.145, 5.919, 12.928], [3.128, 9.961, 8.627]], "Si": [[7.505, 1.022, 1.983], [12.8, 4.933, 8.689], [12.545, 5.072, 2.282], [13.219, 10.469, 1.507], [12.936, 7.743, 1.842], [1.499, 4.404, 10.145], [7.598, 4.109, 8.25], [5.597, 6.038, 7.995], [4.049, 12.681, 11.804], [6.019, 9.953, 2.668], [8.556, 12.36, 3.345], [6.118, 2.866, 0.436], [5.126, 11.038, 0.245], [12.108, 2.406, 2.764]]}}, "structure_relaxed_by_dft": {"cubic_cell_side_angstrom": 13.505, "positions_angstrom": {"Ge": [[3.169, 2.462, 11.924], [5.177, 9.329, 8.646], [4.657, 8.342, 5.39], [8.408, 0.767, 8.148], [11.072, 10.441, 9.147], [11.973, 12.96, 3.118], [6.215, 12.623, 9.253]], "S": [[2.512, 2.97, 9.864], [11.651, 8.939, 1.81], [8.518, 2.723, 7.056], [11.106, 4.013, 3.459], [9.416, 9.951, 7.708], [5.358, 1.605, 1.865], [7.817, 6.108, 7.353], [7.616, 0.568, 10.216], [10.742, 12.543, 9.87], [12.373, 0.846, 4.815], [13.085, 9.7, 11.677], [8.14, 12.722, 1.0], [8.122, 0.79, 3.809], [12.167, 4.026, 7.218], [2.942, 10.844, 6.755], [11.241, 5.833, 6.621], [10.595, 0.177, 8.172], [2.366, 5.584, 12.126], [1.357, 8.794, 1.351], [1.262, 6.029, 8.774], [0.701, 3.229, 2.942], [12.15, 10.236, 6.117], [12.823, 5.772, 0.837], [12.843, 4.251, 10.735], [5.369, 8.06, 3.288], [10.373, 11.498, 3.535], [5.392, 2.655, 11.87], [4.07, 13.213, 9.581], [4.394, 6.259, 6.173], [11.658, 1.04, 1.597], [2.079, 3.877, 13.274], [0.029, 6.657, 3.879], [7.379, 10.68, 3.847], [0.299, 11.715, 2.814], [13.046, 11.298, 13.011], [3.342, 10.699, 12.244], [6.413, 9.569, 0.462], [6.854, 12.977, 7.151], [8.864, 4.101, 10.152], [5.586, 4.104, 8.593], [5.222, 7.297, 9.532], [8.119, 2.634, 0.506], [2.657, 9.397, 5.331], [12.975, 10.031, 8.005], [10.536, 9.004, 6.228], [6.551, 10.521, 9.954], [5.719, 12.817, 12.648], [2.364, 0.454, 12.485], [5.514, 4.986, 1.008], [11.213, 6.651, 8.57], [11.17, 9.257, 11.077], [6.102, 9.469, 6.629], [4.325, 11.403, 2.131], [8.616, 6.083, 10.86], [8.02, 6.155, 12.762], [5.89, 6.051, 12.805], [2.992, 9.881, 8.564]], "Si": [[7.44, 1.088, 1.796], [12.765, 5.238, 8.869], [12.933, 4.927, 2.8], [13.28, 10.236, 1.356], [13.244, 7.534, 1.949], [1.413, 4.708, 10.423], [7.711, 4.214, 8.348], [5.729, 6.085, 7.838], [3.858, 12.701, 11.641], [5.875, 9.984, 2.493], [8.49, 12.333, 3.041], [5.998, 2.989, 0.378], [4.953, 11.079, 0.109], [12.318, 2.27, 3.232]]}}, "run_times": ["a learned potential's quench at 0.5 K/ps in LAMMPS, 4 melts to a run, 4 runs (400 atoms): 3,955 to 4,155 s each on 4 vCPUs (AMD EPYC, Intel Xeon).", "a learned potential's quench of 6 small cells in LAMMPS (78 atoms): 178 s on 4 vCPUs (AMD EPYC).", "r²SCAN-D3 relaxation, 6 runs (78 to 81 atoms): 61 to 177 s each on 16 vCPUs (AMD EPYC, Intel Xeon).", "r²SCAN-D3 single point, 6 runs (78 to 81 atoms): 6 to 22 s each on 16 vCPUs (AMD EPYC, Intel Xeon).", "HSE06 single point, 6 runs (78 to 81 atoms): 16 to 34 s each on 16 vCPUs (AMD EPYC, Intel Xeon)."]}